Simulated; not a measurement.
{"formula": "CaZnSb2", "space_group": "Pnma", "property": "plasma frequency and Fermi velocity", "method": {"name": "r²SCAN+rVV10", "program": "The DFT code and BoltzTraP2 26.3.1", "known_error": "In our tests on 28 metals, its plasma frequencies missed the measured ones by 13% in the median and were mostly too high, most of all in the magnets Fe and FeSn, at 1.7 and 2.6 times the measured."}, "notes": ["BoltzTraP2 interpolated the bands from 12090 irreducible k-points. The sums over the Fermi surface are at 300 K, without spin–orbit coupling. The plasma frequency is Drude's, unscreened. All electrons are taken to have one mean free path λ, which isn't calculated. Correlations that make electrons heavier are left out."], "caution": "Some of these results are doubtful; see the notes after them.", "structure": {"cell": {"a": 21.848, "b": 4.303, "c": 4.322}, "sites": [["Ca", "4c", 0.1144, 0.25, 0.2329], ["Zn", "4c", 0.25, 0.25, 0.7331], ["Sb", "4c", 0.0011, 0.25, 0.7261], ["Sb", "4c", 0.3282, 0.25, 0.2334]], "relaxed_in": "r²SCAN+rVV10", "starting_structure": "a guess, made by putting other elements into another crystal's structure, and relaxing or resizing it with learned potentials"}, "values": {"plasma_frequency_eV": 1.17, "rms_fermi_velocity_1e5_m_per_s": 4.33, "resistivity_times_mean_free_path_1e-16_ohm_m2": 179, "lowest_plasma_frequency_eV": 0.73, "highest_plasma_frequency_eV": 1.53, "resistivity_times_mean_free_path_along_best_axis_1e-16_ohm_m2": 119, "resistivity_times_mean_free_path_along_worst_axis_1e-16_ohm_m2": 304}, "ground_state": {"method": "r²SCAN+rVV10", "program": "dft", "energy_above_hull_meV_per_atom": 16, "magnetic_order": "none"}, "notes_on_the_results": {"notes": ["The plasma frequency is 1.53 eV along b, 1.11 along c and 0.73 along a, with a root mean square of 1.17. On their own k-mesh, these sums have 0.071 states per eV and atom at the Fermi level.", "The resistivity times λ is 119 × 10⁻¹⁶ Ω m² along b, 197 along c and 304 along a, with a harmonic mean of 179.", "In this method it has few carriers, whose number rests on a slight overlap of the bands, so these figures are only rough."]}, "run_times": {"this_property": ["r²SCAN+rVV10 single point with band energies, 23 runs (16 atoms, 128 k-points): from 18 s (bands at 55 k-points) to 2.5 min (bands at 1,512 k-points) on 16 vCPUs (AMD EPYC), summing to 29 min.", "BoltzTraP2, band interpolation and Boltzmann transport, 5 runs (16 atoms): from 5 s (7 bands, 55 irreducible k-points) to 17 s (7 bands, 1,680 irreducible k-points) on 4 vCPUs (AMD EPYC), summing to 41 s.", "BoltzTraP2, band interpolation and Boltzmann transport, 2 runs (16 atoms, 7 bands): 89 s (4,581 irreducible k-points) and 8.5 min (12,090 irreducible k-points) on 32 vCPUs.", "Together these used 13 vCPU-hours."]}}